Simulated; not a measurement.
{"formula": "Y3Ge5", "space_group": "P-62c", "property": "Bader charges", "method": {"name": "r²SCAN, with Bader's analysis of the density", "program": "our DFT code", "known_error": "In our tests on over 100 crystals, our DFT code's and VASP's mean charges of an element differed by 0.01 e in the median, and by about 0.3 e at most, in perchlorates, where our DFT code's match a calculation with all the electrons."}, "notes": ["Sites are numbered by element in the order of the structure's list, and are given only where an element's atoms differ by 0.05 e or more.", "A Bader charge is not an oxidation state: in a salt it's usually smaller, and in an alloy it also counts how the atoms share the space.", "Our own script averages the atoms' charges, and gives any maximum of the density on a bond between two like atoms of a non-metal or metalloid to those atoms.", "Electrons between the atoms, as in an electride, count as an atom's unless the density has a maximum there."], "values": {"mean_charges_e": {"Y": 1.62, "Ge": -0.97}, "charges_of_unlike_sites_e": {"Ge1": -1.05, "Ge2": -1.13, "Ge3": -0.89}, "mean_basin_volumes_Å3": {"Y": 16.3, "Ge": 24.6}}, "structure": {"cell": {"a": 6.891, "c": 8.359}, "sites": [["Y", "6g", 0.3322, 0, 0], ["Ge", "2b", 0, 0, 0.25], ["Ge", "2c", "1/3", "2/3", 0.25], ["Ge", "6h", 0.3992, 0.3306, 0.25]], "relaxed_in": "r²SCAN", "starting_structure": "a guess, made by putting other elements into another crystal's structure, and relaxing or resizing it with learned potentials"}, "ground_state": {"method": "r²SCAN", "program": "our DFT code", "energy_above_hull_meV_per_atom": 0, "magnetic_order": "none"}, "run_times": {"this_property": ["Our DFT code, r²SCAN single point with Bader charges (16 atoms, 294 k-points): 84 s on 4 vCPUs (AMD EPYC)."]}}